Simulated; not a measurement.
{"series": "Thermal ALD from CoH(PF3)4 and SiHCl3 and then H2", "what_changes": "the film or its face", "about": "These values are gathered from the members' own records, and the series may have further members that aren't given here. A pair of members is compared in the methods that have both. The methods disagree on it if two put it in opposite orders, each by more than any stated margin, and it's otherwise too close to tell if one is within that margin. Signs are counted likewise. A percentage is null where the mean size is within the margin. Agreement between methods doesn't show that they're right.", "quantities": [{"quantity": "the lowest temperature at which the precursor by itself goes on depositing its metal, or a carbide, nitride, oxide or phosphide of it, in K", "methods_and_checks": ["Our own mean-field simulations of thermal ALD on one face of the film, every 25 °C from 50 to 650 °C, with rate constants from plane-wave DFT: rev-vdW-DF2's structures and vibrations, and each functional's single points. Doses are 10 Pa of the precursor for 2 s and 100 Pa of each co-reactant for 10 s. optB88-vdW is close kin to rev-vdW-DF2, and RPBE has no dispersion, which can give a molecule a false barrier to landing. The model has only the film's own surface and buries free carbon only where a quantity says so, so it can miss the decomposition that ends a real window. It assumes that by-products never return, so that an uphill cycle can run, that a dose of Si or B limits itself, and that just one layer of a compound film can react in a cycle, and mixes freely. It also assumes that H and a co-reactant's own species don't crowd the precursor's, though in DFT's layers they do. Many windows rest on that, so a note gives rev-vdW-DF2's value with shared crowding where it differs. Each cycle has its own list of steps, whose choice can change a carbon-bearing precursor's growth hundreds of times, and decide whether there is any. A full layer can jam, since a step's products need their whole size in it, which can give a false lack of growth. Growth can be very sensitive to those sizes: making one residue 7% smaller cut one cycle's a hundredfold, and giving fragments that differ only in H their own sizes, in place of one, moved some onsets by over 200 K, in several functionals alike. Growth counts as the film's where it's near its composition, the precursor doesn't go on depositing with its residues, and no one foreign solid stays favoured, with over one atom a nm² of its foreign elements on the face, through all the doses (in unlimited growth, the precursor's) of the last cycle, or of most of the last ones where they swing. One usually is after some dose, so a real film may be impure. Growth doesn't count as self-limited where a longer dose of the precursor, or of a co-reactant with Al or Zn, was found to raise the deposit steeply, to several layers. All four functionals put every checked deposition from a halide, a carbonyl or RuO4 too far uphill, by about half of its enthalpy's mean size, so a lack of growth, or etching, may be false even where they agree. This model missed our pass mark against published processes (70% of each outcome right, and temperatures within 50 K, better than guessing their median and 75% in order). So did an earlier version, whose cases guided its changes. It ran at its own doses, on flat faces, and is fitted to no case, but wasn't built blind to any. Growth counted, self-limited or not, at any temperature that the paper tried, unless one foreign solid stayed favoured. The figures are rev-vdW-DF2's. Its new cases are too few for a pass. Of 6 processes that grew the metal, it grew it in 3, but all of those are just old cases with one more dose. In 6 that grew an oxide or a nitride, it grew no metal, but nothing else either. For 7 precursors, its temperatures of decomposition were a mean 219 K from the published ones (42% of the absolute temperature; +162 K with its sign), or 120 K (23%; +40 K) if their carbon can become graphite, against 85 K for guessing their median. Many of the published ones are only upper bounds, and one is disputed. On the old cases, which are no test of the changes, it grew the metal in 19 of the 24 that did (RPBE in 4, and rev-vdW-DF2 in 2 if every adsorbate crowds every other), and wrongly in 3 of the 11 that didn't. It was off by 78 K (16%; +58 K) in 18 lowest reported temperatures of growth, against 47 K for guessing, and by 267 K (50%; +255 K) in 8 of decomposition, or 126 K (24%; +37 K) with graphite, against 86 K. Temperatures outside 50 to 650 °C count as those ends, and without graphite 9 of the 15 precursors didn't decompose below 650 °C. Most of the processes that grew the metal burn the ligands of Ru, Rh or Ir, and none confirms the model's growth from a chloride, or of a silicide or an aluminide. The model also missed our pass mark on published processes for Co, Cu, Ni, Pt, W and four nitrides, with no silicide or aluminide among them. They were listed beforehand, but the model was then changed after runs on closely related cycles, and a few weren't calculated. In rev-vdW-DF2 it grew the metal in 13 of 15 that did (7 if every adsorbate crowds every other, and 4 in RPBE), though two of those were only a Cu precursor's own decomposition. The count stayed at 13 until more of nitrogen's steps were added, which made it 14, but that came after these results had been seen, so the gain is no test. It grew the metal in just 2 of 12 more that had been set aside as poorer tests. It grew a conducting nitride in 2 of 10 that did, and only from 450 °C. Of 28 that gave an oxide, another nitride or nothing, it wrongly grew the conductor in 11 (4 with that crowding), and nothing in 14. With O₂ or O₃ as the only co-reactant, all 12 processes of Co, Cu, Ni and W really gave oxides, but it gave the metal in 7. It was off by a mean 122 K (23% of the absolute temperature; +89 K with its sign) in 11 lowest reported temperatures of growth, most of all on the nitrides, against 79 K for guessing their median. In 11 temperatures of decomposition, many only bounds and none on Cu or Ni, it was off by 264 K (51%; +264 K), or 135 K (26%; +84 K) with graphite, against 66 K. Those figures count as 650 °C the 2 that didn't grow below that, and the 7 that didn't decompose (1 with graphite)."], "members": [{"member": "CoSi(100)", "note": "None up to 923 K in RPBE. With shared crowding, 873 K. Any metal from the precursor by itself grows at this compound face's rates, though it would soon cover the face, so such growth may be false.", "rev-vdW-DF2": 823.0, "r²SCAN+rVV10": 798.0, "optB88-vdW": 748.0}, {"member": "CoSi₂(110)", "note": "None up to 923 K in rev-vdW-DF2, r²SCAN+rVV10 and RPBE. Any metal from the precursor by itself grows at this compound face's rates, though it would soon cover the face, so such growth may be false. ", "optB88-vdW": 923.0}, {"member": "CoSi₂(111)", "note": "None up to 923 K in r²SCAN+rVV10 and RPBE. With shared crowding, none. Any metal from the precursor by itself grows at this compound face's rates, though it would soon cover the face, so such growth may be false.", "rev-vdW-DF2": 873.0, "optB88-vdW": 598.0}], "agreement": {"margin": 25.0, "all methods": {"on_each_member's_sign": {"agree": 2, "disagree": 0}, "on_each_pair's_order": {"agree": 0, "disagree": 1}}, "rev-vdW-DF2 against optB88-vdW": {"on_each_member's_sign": {"agree": 2, "disagree": 0}, "on_each_pair's_order": {"agree": 0, "disagree": 1}, "mean_difference": 175.0, "mean_absolute_difference_as_percent_of_the_mean_size": 26.0, "mean_absolute_difference_in_changes_between_members_as_percent_of_their_mean_size": 133.3}}}, {"quantity": "the width of the film's window of self-limited growth up to 400 °C, in K (25 for each temperature in it)", "methods_and_checks": ["Our own mean-field simulations of thermal ALD on one face of the film, every 25 °C from 50 to 650 °C, with rate constants from plane-wave DFT: rev-vdW-DF2's structures and vibrations, and each functional's single points. Doses are 10 Pa of the precursor for 2 s and 100 Pa of each co-reactant for 10 s. optB88-vdW is close kin to rev-vdW-DF2, and RPBE has no dispersion, which can give a molecule a false barrier to landing. The model has only the film's own surface and buries free carbon only where a quantity says so, so it can miss the decomposition that ends a real window. It assumes that by-products never return, so that an uphill cycle can run, that a dose of Si or B limits itself, and that just one layer of a compound film can react in a cycle, and mixes freely. It also assumes that H and a co-reactant's own species don't crowd the precursor's, though in DFT's layers they do. Many windows rest on that, so a note gives rev-vdW-DF2's value with shared crowding where it differs. Each cycle has its own list of steps, whose choice can change a carbon-bearing precursor's growth hundreds of times, and decide whether there is any. A full layer can jam, since a step's products need their whole size in it, which can give a false lack of growth. Growth can be very sensitive to those sizes: making one residue 7% smaller cut one cycle's a hundredfold, and giving fragments that differ only in H their own sizes, in place of one, moved some onsets by over 200 K, in several functionals alike. Growth counts as the film's where it's near its composition, the precursor doesn't go on depositing with its residues, and no one foreign solid stays favoured, with over one atom a nm² of its foreign elements on the face, through all the doses (in unlimited growth, the precursor's) of the last cycle, or of most of the last ones where they swing. One usually is after some dose, so a real film may be impure. Growth doesn't count as self-limited where a longer dose of the precursor, or of a co-reactant with Al or Zn, was found to raise the deposit steeply, to several layers. All four functionals put every checked deposition from a halide, a carbonyl or RuO4 too far uphill, by about half of its enthalpy's mean size, so a lack of growth, or etching, may be false even where they agree. This model missed our pass mark against published processes (70% of each outcome right, and temperatures within 50 K, better than guessing their median and 75% in order). So did an earlier version, whose cases guided its changes. It ran at its own doses, on flat faces, and is fitted to no case, but wasn't built blind to any. Growth counted, self-limited or not, at any temperature that the paper tried, unless one foreign solid stayed favoured. The figures are rev-vdW-DF2's. Its new cases are too few for a pass. Of 6 processes that grew the metal, it grew it in 3, but all of those are just old cases with one more dose. In 6 that grew an oxide or a nitride, it grew no metal, but nothing else either. For 7 precursors, its temperatures of decomposition were a mean 219 K from the published ones (42% of the absolute temperature; +162 K with its sign), or 120 K (23%; +40 K) if their carbon can become graphite, against 85 K for guessing their median. Many of the published ones are only upper bounds, and one is disputed. On the old cases, which are no test of the changes, it grew the metal in 19 of the 24 that did (RPBE in 4, and rev-vdW-DF2 in 2 if every adsorbate crowds every other), and wrongly in 3 of the 11 that didn't. It was off by 78 K (16%; +58 K) in 18 lowest reported temperatures of growth, against 47 K for guessing, and by 267 K (50%; +255 K) in 8 of decomposition, or 126 K (24%; +37 K) with graphite, against 86 K. Temperatures outside 50 to 650 °C count as those ends, and without graphite 9 of the 15 precursors didn't decompose below 650 °C. Most of the processes that grew the metal burn the ligands of Ru, Rh or Ir, and none confirms the model's growth from a chloride, or of a silicide or an aluminide. The model also missed our pass mark on published processes for Co, Cu, Ni, Pt, W and four nitrides, with no silicide or aluminide among them. They were listed beforehand, but the model was then changed after runs on closely related cycles, and a few weren't calculated. In rev-vdW-DF2 it grew the metal in 13 of 15 that did (7 if every adsorbate crowds every other, and 4 in RPBE), though two of those were only a Cu precursor's own decomposition. The count stayed at 13 until more of nitrogen's steps were added, which made it 14, but that came after these results had been seen, so the gain is no test. It grew the metal in just 2 of 12 more that had been set aside as poorer tests. It grew a conducting nitride in 2 of 10 that did, and only from 450 °C. Of 28 that gave an oxide, another nitride or nothing, it wrongly grew the conductor in 11 (4 with that crowding), and nothing in 14. With O₂ or O₃ as the only co-reactant, all 12 processes of Co, Cu, Ni and W really gave oxides, but it gave the metal in 7. It was off by a mean 122 K (23% of the absolute temperature; +89 K with its sign) in 11 lowest reported temperatures of growth, most of all on the nitrides, against 79 K for guessing their median. In 11 temperatures of decomposition, many only bounds and none on Cu or Ni, it was off by 264 K (51%; +264 K), or 135 K (26%; +84 K) with graphite, against 66 K. Those figures count as 650 °C the 2 that didn't grow below that, and the 7 that didn't decompose (1 with graphite)."], "members": [{"member": "CoSi(100)", "note": "Any metal from the precursor by itself grows at this compound face's rates, though it would soon cover the face, so such growth may be false. Up to 400 °C the film is etched as CoCl2 in only some functionals (400 °C in rev-vdW-DF2; 350 to 400 °C in optB88-vdW; 325 to 400 °C in RPBE), so that may be their error. At 325 °C that gas's vapour pressure is about 1e-1 Pa in rev-vdW-DF2, 1e-4 Pa in r²SCAN+rVV10, 1e-2 Pa in optB88-vdW and 1e9 Pa in RPBE.", "rev-vdW-DF2": 0.0, "r²SCAN+rVV10": 0.0, "optB88-vdW": 0.0, "RPBE": 0.0}, {"member": "CoSi₂(110)", "note": "Any metal from the precursor by itself grows at this compound face's rates, though it would soon cover the face, so such growth may be false. Up to 400 °C the film is etched as CoCl2 in only some functionals (400 °C in r²SCAN+rVV10; 400 °C in optB88-vdW; 400 °C in RPBE), so that may be their error.", "rev-vdW-DF2": 0.0, "r²SCAN+rVV10": 0.0, "optB88-vdW": 0.0, "RPBE": 0.0}, {"member": "CoSi₂(111)", "note": "Any metal from the precursor by itself grows at this compound face's rates, though it would soon cover the face, so such growth may be false. Growth counts as self-limited at 425 to 575 °C in optB88-vdW, though it's unlimited at a lower temperature. Only thresholds tell the two apart, so it may still rise in step with the dose.", "rev-vdW-DF2": 0.0, "r²SCAN+rVV10": 0.0, "optB88-vdW": 0.0, "RPBE": 0.0}], "agreement": {"margin": 25.0, "all methods but RPBE": {"on_each_member's_sign": {"agree": 0, "disagree": 0, "too_close_to_tell": 3}, "on_each_pair's_order": {"agree": 0, "disagree": 0, "too_close_to_tell": 3}}, "all methods": {"on_each_member's_sign": {"agree": 0, "disagree": 0, "too_close_to_tell": 3}, "on_each_pair's_order": {"agree": 0, "disagree": 0, "too_close_to_tell": 3}}, "r²SCAN+rVV10 against rev-vdW-DF2": {"on_each_member's_sign": {"agree": 0, "disagree": 0, "too_close_to_tell": 3}, "on_each_pair's_order": {"agree": 0, "disagree": 0, "too_close_to_tell": 3}, "mean_difference": 0.0, "mean_absolute_difference_as_percent_of_the_mean_size": null, "mean_absolute_difference_in_changes_between_members_as_percent_of_their_mean_size": null}, "optB88-vdW against rev-vdW-DF2": {"on_each_member's_sign": {"agree": 0, "disagree": 0, "too_close_to_tell": 3}, "on_each_pair's_order": {"agree": 0, "disagree": 0, "too_close_to_tell": 3}, "mean_difference": 0.0, "mean_absolute_difference_as_percent_of_the_mean_size": null, "mean_absolute_difference_in_changes_between_members_as_percent_of_their_mean_size": null}, "RPBE against rev-vdW-DF2": {"on_each_member's_sign": {"agree": 0, "disagree": 0, "too_close_to_tell": 3}, "on_each_pair's_order": {"agree": 0, "disagree": 0, "too_close_to_tell": 3}, "mean_difference": 0.0, "mean_absolute_difference_as_percent_of_the_mean_size": null, "mean_absolute_difference_in_changes_between_members_as_percent_of_their_mean_size": null}}}]}